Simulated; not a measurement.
{"formula": "Ti3Rh4In", "space_group": "R-3m", "property": "Bader charges", "method": {"name": "r²SCAN, with Bader's analysis of the density", "program": "our DFT code", "known_error": "In our tests on over 100 crystals, our DFT code's and VASP's mean charges of an element differed by 0.01 e in the median, and by about 0.3 e at most, in perchlorates, where our DFT code's match a calculation with all the electrons."}, "notes": ["Sites are numbered by element in the order of the structure's list, and are given only where an element's atoms differ by 0.05 e or more.", "A Bader charge is not an oxidation state: in a salt it's usually smaller, and in an alloy it also counts how the atoms share the space.", "Our own script averages the atoms' charges, and gives any maximum of the density on a bond between two like atoms of a non-metal or metalloid to those atoms.", "Electrons between the atoms, as in an electride, count as an atom's unless the density has a maximum there."], "values": {"mean_charges_e": {"Ti": 1.51, "Rh": -1.2, "In": 0.27}, "charges_of_unlike_sites_e": {"Rh1": -1.24, "Rh2": -1.16}, "mean_basin_volumes_Å3": {"Ti": 9.4, "Rh": 19.4, "In": 17.2}}, "structure": {"cell": {"a": 4.369, "c": 22.342}, "sites": [["Ti", "3a", 0, 0, 0], ["Ti", "6c", 0, 0, 0.2481], ["Rh", "6c", 0, 0, 0.1095], ["Rh", "6c", 0, 0, 0.3685], ["In", "3b", 0, 0, 0.5]], "relaxed_in": "r²SCAN", "starting_structure": "a guess, made by putting other elements into another crystal's structure, and relaxing or resizing it with learned potentials"}, "ground_state": {"method": "r²SCAN", "program": "our DFT code", "energy_above_hull_meV_per_atom": 3, "magnetic_order": "none"}, "run_times": {"this_property": ["Our DFT code, r²SCAN single point with Bader charges (8 atoms, 864 k-points): 28 s on 4 vCPUs (AMD EPYC)."]}}